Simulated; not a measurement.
{"formula": "Ba2AgAlS4", "space_group": "P2_1/c", "property": "orbital make-up of the electronic states", "method": {"name": "r²SCAN+rVV10, with Löwdin's projections of the states", "program": "our DFT code", "known_error": "In our tests on 61 crystals, our DFT code and VASP agreed within 0.05 eV on a centre and 1 point on a share nine times in ten, but another choice of orbitals often changes a share by 10 to 60% of itself, and typically moves a centre by 0.1 eV, or by 0.3 for an early metal's d and 0.7 for a metal's p."}, "notes": ["Our DFT code projects the states on free atoms' orbitals, made orthogonal by Löwdin's method, and our own script averages over energy, so counts and shares are approximate.", "A shell's centre is the mean energy of the middle 80% of its filled states, over all its element's atoms, and its marks are the means around their 10% and 90% points. Its count includes its share of the bonds, so a formally empty shell has one too.", "Energies are from the valence-band top, and states are counted down to −12 eV, or −17 for Ba 5p, Al 3p and S 3p. A shell may have gaps between its marks, so its centre is a mean and needn't be a level. Weight in a distant band can pull a mark far out, and the centre too.", "The shares of the highest filled and the lowest empty state are means over any states that are degenerate with them. Those within 0.3 eV can differ, since a flatter band nearby can outweigh that state.", "The rest of the states lies in shells that aren't named, such as most elements' outer s, or in no orbital, as between the atoms. Most metals' empty p shells aren't projected on, so their neighbours' counts and shares take in part of that weight.", "The empty d shell of Ba is projected on for the shares, and not for the counts.", "The d shell of Ba is wide enough to take in part of the neighbours' states, so its weight in the filled states can be too high.", "These states are calculated without spin–orbit coupling, which would split Ba 5p.", "The remaining notes are on the crystal's structure and ground state.", "r²SCAN+rVV10 puts Cu's and Ag's filled d levels too high, so such a compound's gap is typically 0.6 to 1.1 eV too narrow, and can close."], "structure": {"cell": {"a": 8.248, "b": 7.039, "c": 14.563, "beta": 106.54}, "sites": [["Ag", "4e", 0.1877, 0.2322, 0.1246], ["Ba", "4e", 0.0612, 0.2186, 0.3765], ["Ba", "4e", 0.4422, 0.715, 0.1363], ["Al", "4e", 0.3048, 0.7357, 0.3645], ["S", "4e", 0.1247, 0.7432, 0.9569], ["S", "4e", 0.2444, 0.5304, 0.755], ["S", "4e", 0.2525, 0.018, 0.7686], ["S", "4e", 0.4216, 0.2423, 0.5467]], "relaxed_in": "r²SCAN+rVV10", "starting_structure": "a guess, made by putting other elements into another crystal's structure, and relaxing or resizing it with learned potentials"}, "values": {"filled_shells": {"Ag 4d": {"electrons_per_atom": 9.9, "centre_eV": -3.04, "lower_mark_eV": -4.0, "upper_mark_eV": -1.1}, "Ba 5p": {"electrons_per_atom": 6.0, "centre_eV": -12.05, "lower_mark_eV": -13.0, "upper_mark_eV": -11.1}, "Al 3p": {"electrons_per_atom": 1.7, "centre_eV": null, "lower_mark_eV": null, "upper_mark_eV": -1.8}, "S 3p": {"electrons_per_atom": 5.2, "centre_eV": -1.92, "lower_mark_eV": -4.3, "upper_mark_eV": -0.5}}, "shares_within_0.3_eV_of_the_valence_band_top_percent": {"S 3p": 81, "Ag 4d": 14, "Ba 5d": 2, "the rest": 3}, "shares_within_0.3_eV_of_the_conduction_band_bottom_percent": {"Ba 5d": 78, "Al 3p": 6, "S 3p": 5, "Ag 4d": 1, "the rest": 11}, "shares_of_the_highest_filled_state_percent": {"S 3p": 86, "Ag 4d": 11, "Ba 5d": 2, "the rest": 2}, "shares_of_the_lowest_empty_state_percent": {"Ba 5d": 82, "Al 3p": 6, "S 3p": 3, "Ag 4d": 1, "the rest": 9}}, "ground_state": {"method": "r²SCAN+rVV10", "program": "our DFT code", "energy_above_hull_meV_per_atom": 0, "magnetic_order": "none"}, "notes_on_the_results": {"notes": ["Part of Al 3p lies far down, among the s bands, which pull its lower mark down to −12.7 eV, and can pull its centre too, which comes out at −6.53 eV, so neither is given as a value.", "The highest energy at which Ba 5p holds most of the states is −11.77 eV, with no empty range between that and the next filled states."]}, "run_times": {"this_property": ["Our DFT code, r²SCAN+rVV10 single point with density of states, 2 runs (32 atoms, 48 k-points, 224-point k-mesh for the density of states): 1.7 to 2.2 min each on 16 vCPUs (AMD EPYC).", "Of these, the runs added for the analysis of the shells (methods run: r²SCAN+rVV10) used 27 vCPU-minutes.", "Of these, the runs added for the analysis of the band edges (methods run: r²SCAN+rVV10) used 36 vCPU-minutes.", "A calculation may also rest on runs that weren't added for it."]}}